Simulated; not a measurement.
{"series": "Pairs of Ag on a site of Zn with a defect on a site of Zn in zinc-blende ZnS, at the charge -2", "what_changes": "the partner", "about": "These values are gathered from the members' own records, and the series may have further members that aren't given here. A pair of members is compared in the methods that have both. The methods disagree on it if two put it in opposite orders, each by more than any stated margin, and it's otherwise too close to tell if one is within that margin. Signs are counted likewise. A percentage is null where the mean size is within the margin. Agreement between methods doesn't show that they're right.", "quantities": [{"quantity": "the relaxation volume with the Fermi level tied to the valence band's edge, in Å³", "methods_and_checks": ["Plane-wave PAW DFT, from supercells' stresses, with each method on its own lattice. Against measurements, and as a share of their mean size, HSE06 missed the volumes of 12 dopants in Si, Ge, GaAs and diamond by 20% on average, the pressure shifts of 16 levels in Si, Ge, GaAs and InP by 19%, and the traceless dipoles of 6 defects in Si and diamond by 26%, with every clear sign right. Most of those levels' shifts are largely the band's own. No other host was checked, and so no oxide or nitride."], "members": [{"member": "Na on a site of Zn", "note": "In the search this pair lay above its separated parts at every Fermi level, so it isn't bound, and would last only while they can't move.", "HSE06": 20.3, "DD-r²SCAN": 19.5, "r²SCAN": 19.2}, {"member": "a vacancy of Zn", "HSE06": 0.3, "DD-r²SCAN": -0.7, "r²SCAN": -2.1, "HSEsol": -2.9}], "agreement": {"margin": 0.7, "all methods": {"on_each_member's_sign": {"agree": 1, "disagree": 0, "too_close_to_tell": 1}, "on_each_pair's_order": {"agree": 1, "disagree": 0}}, "DD-r²SCAN against HSE06": {"on_each_member's_sign": {"agree": 1, "disagree": 0, "too_close_to_tell": 1}, "on_each_pair's_order": {"agree": 1, "disagree": 0}, "mean_difference": -0.9, "mean_absolute_difference_as_percent_of_the_mean_size": 8.7, "mean_absolute_difference_in_changes_between_members_as_percent_of_their_mean_size": 1.0}, "r²SCAN against HSE06": {"on_each_member's_sign": {"agree": 1, "disagree": 0, "too_close_to_tell": 1}, "on_each_pair's_order": {"agree": 1, "disagree": 0}, "mean_difference": -1.75, "mean_absolute_difference_as_percent_of_the_mean_size": 17.0, "mean_absolute_difference_in_changes_between_members_as_percent_of_their_mean_size": 6.5}}}]}